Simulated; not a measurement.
{"material": "amorphous Si₉₄Y₆ oxynitride with 37% N", "family": "silicate, aluminate and oxynitride glasses", "design": {"Al": 0, "Mg": 0, "Sr": 0, "La": 0, "Y": 6, "Sc": 0, "Ta": 0, "Ti": 0, "nitrogen": 37}, "nominal_atomic_percent": {"Si": 35.31, "Y": 2.25, "O": 39.34, "N": 23.1}, "method": "One small cell of this glass, which a learned potential quenched from the melt. r²SCAN in the DFT code relaxed the atoms without spin, in a cell whose volume the potential had set, and HSE06 was run on the result. A gap lies between a cell's highest filled and lowest empty levels at Γ, so tail and defect states count. The formation energy is from the elements' crystals and O₂ and N₂ molecules, with no correction. The quench is many orders of magnitude faster than any real melt's, and the glass has no hydrogen or pores, so a deposited film may be denser or lighter. This composition may crystallise, unmix or lose nitrogen when it is really melted.", "check_against_measurements": "None of these values has been checked against measurements.", "atoms_in_the_cell": {"N": 19, "O": 31, "Si": 29, "Y": 1}, "shows_crystalline_order": false, "formation_energy_ev_per_atom": -2.085, "r2scan_gap_ev": 3.467, "hse06_gap_ev": 4.421, "relaxation": {"converged": true, "steps": 7, "energy_change_ev": -0.113, "largest_force_left_ev_per_angstrom": 0.025}, "structure_from_the_learned_potential": {"cubic_cell_side_angstrom": 10.065, "positions_angstrom": {"N": [[8.172, 2.937, 0.707], [3.55, 0.826, 6.236], [6.009, 3.738, 9.126], [5.567, 8.221, 9.115], [6.238, 6.097, 7.202], [4.128, 5.872, 8.908], [8.226, 8.651, 0.036], [6.623, 0.774, 9.463], [0.286, 6.806, 7.604], [8.226, 9.333, 7.418], [9.953, 6.411, 0.105], [1.029, 2.177, 1.029], [9.869, 2.225, 6.383], [4.708, 9.582, 1.275], [5.497, 6.37, 4.232], [9.347, 1.24, 8.96], [4.604, 0.521, 3.791], [3.186, 4.187, 0.25], [4.363, 7.453, 6.26]], "O": [[2.028, 2.994, 5.025], [9.677, 7.753, 5.481], [0.279, 3.997, 9.26], [3.043, 3.047, 2.726], [3.487, 7.905, 3.437], [6.252, 0.886, 6.051], [6.881, 8.326, 5.443], [9.188, 4.852, 2.451], [2.926, 7.441, 0.865], [8.469, 4.867, 8.01], [0.39, 4.962, 5.572], [9.786, 0.49, 2.681], [1.766, 1.573, 8.199], [8.262, 2.569, 3.404], [8.444, 0.264, 4.837], [6.699, 4.601, 2.499], [4.554, 5.799, 1.783], [1.509, 4.979, 1.879], [7.081, 0.342, 2.587], [6.623, 7.279, 1.783], [3.248, 5.152, 4.398], [3.791, 3.059, 7.835], [5.612, 2.078, 1.408], [4.69, 2.945, 4.912], [3.988, 0.557, 8.918], [0.693, 9.65, 7.004], [2.217, 9.797, 2.366], [2.068, 7.123, 5.268], [7.086, 6.091, 9.729], [0.613, 9.375, 0.494], [10.04, 7.434, 2.229]], "Si": [[3.57, 5.923, 0.506], [5.179, 9.831, 9.66], [7.393, 9.781, 5.941], [9.804, 5.515, 8.727], [4.852, 1.312, 5.25], [0.653, 3.383, 5.711], [6.592, 2.399, 0.097], [0.147, 5.854, 1.719], [3.395, 8.636, 1.92], [3.734, 6.688, 4.695], [8.377, 0.926, 3.374], [8.042, 3.727, 2.259], [3.313, 1.479, 7.75], [6.927, 5.108, 8.439], [9.734, 2.609, 9.979], [0.675, 6.546, 5.908], [9.659, 8.408, 7.012], [4.914, 7.033, 7.921], [3.35, 3.569, 4.23], [5.472, 0.679, 2.36], [9.719, 8.052, 0.686], [0.932, 0.498, 1.6], [4.274, 4.092, 8.985], [8.109, 0.004, 9.024], [5.922, 6.033, 2.615], [0.34, 1.167, 7.555], [2.171, 3.502, 1.429], [6.003, 7.0, 5.717], [6.839, 7.602, 0.167]], "Y": [[2.617, 9.485, 4.845]]}}, "structure_relaxed_by_dft": {"cubic_cell_side_angstrom": 10.065, "positions_angstrom": {"N": [[8.162, 2.932, 0.699], [3.595, 0.83, 6.276], [5.981, 3.748, 9.138], [5.566, 8.215, 9.126], [6.264, 6.128, 7.199], [4.112, 5.881, 8.876], [8.227, 8.652, 0.041], [6.611, 0.771, 9.456], [0.257, 6.756, 7.575], [8.221, 9.327, 7.412], [9.922, 6.41, 0.109], [1.031, 2.184, 1.03], [9.891, 2.25, 6.429], [4.721, 9.564, 1.292], [5.499, 6.376, 4.219], [9.347, 1.226, 8.968], [4.596, 0.539, 3.81], [3.171, 4.227, 0.257], [4.391, 7.48, 6.239]], "O": [[2.023, 2.966, 4.983], [9.695, 7.749, 5.469], [0.3, 3.997, 9.284], [3.075, 3.064, 2.709], [3.482, 7.902, 3.435], [6.28, 0.904, 6.038], [6.885, 8.348, 5.416], [9.152, 4.863, 2.428], [2.915, 7.455, 0.847], [8.458, 4.835, 8.05], [0.393, 4.951, 5.527], [9.761, 0.477, 2.633], [1.764, 1.531, 8.217], [8.278, 2.567, 3.391], [8.465, 0.276, 4.827], [6.679, 4.579, 2.505], [4.59, 5.85, 1.739], [1.485, 4.976, 1.918], [7.064, 0.353, 2.598], [6.686, 7.277, 1.797], [3.245, 5.151, 4.41], [3.753, 3.056, 7.863], [5.59, 2.075, 1.396], [4.69, 2.958, 4.931], [3.981, 0.56, 8.964], [0.682, 9.629, 7.008], [2.216, 9.799, 2.353], [2.072, 7.111, 5.293], [7.074, 6.088, 9.728], [0.626, 9.363, 0.478], [10.041, 7.424, 2.232]], "Si": [[3.582, 5.95, 0.483], [5.176, 9.818, 9.674], [7.399, 9.795, 5.926], [9.791, 5.505, 8.743], [4.869, 1.33, 5.266], [0.671, 3.371, 5.699], [6.577, 2.402, 0.09], [0.13, 5.85, 1.715], [3.393, 8.631, 1.923], [3.737, 6.686, 4.702], [8.369, 0.926, 3.353], [8.025, 3.723, 2.256], [3.312, 1.471, 7.787], [6.92, 5.109, 8.443], [9.723, 2.612, 9.983], [0.671, 6.527, 5.893], [9.644, 8.38, 7.008], [4.926, 7.034, 7.904], [3.362, 3.564, 4.226], [5.455, 0.675, 2.367], [9.715, 8.053, 0.694], [0.934, 0.489, 1.581], [4.252, 4.103, 8.985], [8.095, 0.005, 9.021], [5.942, 6.036, 2.605], [0.34, 1.144, 7.568], [2.167, 3.521, 1.434], [6.016, 7.015, 5.693], [6.839, 7.589, 0.178]], "Y": [[2.675, 9.501, 4.899]]}}, "run_times": ["a learned potential's quench at 7 K/ps in LAMMPS, 4 melts to a run, 4 runs (402 atoms): 3,526 to 3,896 s each on 4 vCPUs (AMD EPYC).", "a learned potential's quench of 6 small cells in LAMMPS (80 atoms): 209 s on 4 vCPUs (AMD EPYC).", "r²SCAN relaxation, 6 runs (77 to 80 atoms): 15 to 71 s each on 16 vCPUs (AMD EPYC, Intel Xeon).", "r²SCAN single point, 6 runs (77 to 80 atoms): 6 to 12 s each on 16 vCPUs (AMD EPYC, Intel Xeon).", "HSE06 single point, 6 runs (77 to 80 atoms): 12 to 46 s each on 16 vCPUs (AMD EPYC, Intel Xeon)."]}